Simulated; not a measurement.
{"material": "C2/m Ni₃Sn₄(100) on R-3 CaSnF₆(01-12)", "family": "metals on semiconductors and insulators", "design": {"substrate": "CaSnF6", "film": "Ni3Sn4", "fit": 1}, "method": "One abrupt interface between two stoichiometric slabs in vacuum, at 0 K, with the film strained to the substrate. Indices are on the axes of each space group's standard setting. Each crystal was relaxed beforehand in r²SCAN+rVV10 in VASP. The learned potential PET-MAD ranked its faces and endings, and with D3 chose the arrangement, and but for magnetic metals and some other magnets set the film's thinning and inner displacements and each slab's far face, which DFT holds as they are. r²SCAN+rVV10 in our DFT code (PAW, 480 eV, dipole correction) relaxed up to 6 Å on each side of the interface, and the same atoms of each slab alone, for up to three pairs of endings. The values are those of the pair with the highest work of separation less the cost of its two cuts, which is the potential's less what the bare slabs gain in DFT. That pair's bare film is then compared, by its shape, with a table, made once beforehand, of the substrates that this library's calculations relaxed for the same cut of its face. Here the most like of them lies clearly above the lowest in a cell that tiles this one, of those with no more paired anions. So the film is also started from that lowest slab, strained to fit, and relaxed and run in the same way as the search's. It ends 0.52 J/m² lower, so the work of separation, the film's bare levels and the dipole are that film's. Band edges are those of the unstrained bulk crystals in HSE06, plus any spin–orbit shift, lined up by the atoms' potentials in each slab's middle, and followed to the interface along any field there. The spin–orbit shifts of CaSnF₆ are from r²SCAN in VASP.", "check_against_measurements": {"summary": "The barriers were compared with published measurements on 249 pairs, whatever face was measured and with a pair's two barriers related by its measured gap, and were 0.45 eV off for electrons and 0.53 for holes (root mean square), with the largest misses on wide gaps. Their differences between two substrates under one metal beat predicting none, though for electrons only narrowly without the gaps of over 5 eV, but those between two metals on one substrate didn't: they were 0.44 eV off against 0.38, though 70% of those measured at 0.2 eV or more had the right sign. The works were compared with those of 62 pairs, mostly from liquid drops on ceramics or glass and then raised by 28% (the median by which the solid metals' calculated surface energies exceed their liquids' measured surface tensions), and were 0.76 J/m² too high on average, most of all on nitrides, SiC and diamond, and their differences were worse than predicting none (1.04 against 0.54 J/m²). The dipole is unchecked. Where two metals' barriers were calculated to differ by 0.65 eV or more, the measured difference was typically a third of that, so a ranking of metals is the calculation's, and may not hold in real contacts. The 25 electron barriers that were calculated at 0.6 eV or less, with 1.5 eV or more for holes, were 0.5 eV too low on average. About a fifth of the library was added after this comparison: most of its magnets, ordered alloys and semimetals, every crystal of over 24 atoms, and those with Pr, Nd or a noble gas. Eleven electron barriers with those metals, seven of them Cr's, were then 0.77 eV off, or 0.43 without Cr on BN, which was 2.2 eV too low. Three more were stopped unfinished.", "properties": {"electron barrier": {"bar": "missed, with an error in a change of substrate of 0.63 eV, against a bar of 0.40 and 1.31 for predicting no change", "least_change_taken_as_resolved": "0.65 eV"}, "hole barrier": {"bar": "missed, with an error in a change of substrate of 0.80 eV, against a bar of 0.40 and 1.71 for predicting no change", "least_change_taken_as_resolved": "0.8 eV"}}, "failed": {"a barrier's change between two metals on one substrate": "an error of 0.44 eV, against a bar of 0.40 and 0.38 for predicting no change", "work of separation": "an error in a change of 1.04 J/m², against a bar of 0.45 and 0.54 for predicting no change"}}, "known_limit": "Against measurements of liquid metals on crystals with a gap, this method's works of separation did worse than predicting no change. They are those of ideal, clean faces, and can be many times the measured ones, above all on diamond, SiC and nitrides. Our DFT code often warns that a k-mesh, which is shifted off Γ, lacks the crystal's symmetry. For 107 bulk crystals with that warning, the HSE06 gaps were within 0.1 eV of VASP's. Its effect on the slabs is untested.", "warnings": ["Nothing tests how far the two crystals would react in time, or whether this interface could be grown. Other faces, endings or oxygen contents can give very different values."], "caution": "Some of these results are doubtful; see the notes after them.", "substrate": {"formula": "CaSnF6", "space_group": "R-3", "lattice_lengths_A": [5.176, 5.176, 15.222], "face": "(01-12)", "cells_in_the_ending": 1, "outer_planes_before_relaxing": "F, F₂ at 1.2 Å, CaSn at 1.8 Å, F₂ at 2.4 Å (the cut goes through a plane of F₂, and leaves it partly filled, with F)", "on_the_relaxed_bare_face": "each element's outermost atom lies at a depth of 0.0 Å for F, 1.7 Å for Sn and 1.8 Å for Ca", "hse06_gap_eV": 7.97, "r2scan_rvv10_gap_without_spin_orbit_coupling_eV": 6.47, "spin_orbit_coupling_included": true, "bare_ionisation_energy_eV": 11.69, "bare_electron_affinity_eV": 3.72}, "film": {"formula": "Ni3Sn4", "space_group": "C2/m", "lattice_lengths_A": [12.135, 4.041, 5.201], "face": "(100)", "cells_in_the_ending": 1, "outer_planes_before_relaxing": "Ni, Sn at 0.8 Å, Sn at 2.0 Å, Ni at 2.5 Å", "on_the_relaxed_bare_face": "each element's outermost atom lies at a depth of 0.0 Å for Sn and 0.2 Å for Ni", "note": "The lattice lengths are the unstrained crystal's, and the bare levels the strained film's.", "bare_work_function_eV": 4.48}, "fit": "3 cells of Ni₃Sn₄(100) on 2 of CaSnF₆(01-12), with [001] along [2-1-10], in 61.0 Å² and 122 atoms; the film is strained by −0.5% and −2.8% in the plane and +1.6% along its normal", "values": {"electron_barrier_eV": null, "hole_barrier_eV": null, "work_of_separation_J_per_m2": null, "shortest_distance_across_A": 1.99, "interface_dipole_eV": null}, "standard_errors": {}, "definitions": {"electron_barrier_eV": "The substrate's conduction edge less the Fermi level.", "hole_barrier_eV": "The Fermi level less the substrate's valence edge.", "work_of_separation_J_per_m2": "The energy to part the interface into two relaxed slabs, with the film still strained.", "shortest_distance_across_A": "The shortest distance between an atom of the substrate and one of the film.", "interface_dipole_eV": "How far joining raises the film's levels against the substrate's, from where a common vacuum level puts them."}, "search": ["CaSnF₆ ends, before relaxing and in one cell of its face, in F, F₂ at 1.2 Å, CaSn at 1.8 Å, F₂ at 2.4 Å (the cut goes through a plane of F₂, and leaves it partly filled, with F)", "Ni₃Sn₄ ends, before relaxing and in one cell of its face, in Ni, Sn at 0.8 Å, Sn at 2.0 Å, Ni at 2.5 Å"], "other_endings": ["with Ni₃Sn₄ ending in Sn, Ni at 0.8 Å, Sn at 1.7 Å, Sn at 2.9 Å, the search's own cells rank 0.11 J/m² behind in the same DFT, and that pair was taken no further", "with Ni₃Sn₄ ending in Sn, Ni at 0.5 Å, Ni at 1.3 Å, Sn at 1.8 Å, the search's own cells rank 0.19 J/m² behind in the same DFT, and that pair was taken no further"], "bonding": "shortest distance across 1.99 Å (Ni–F, the film's atom first); contacts within 1.17 times their covalent radii and 0.7 Å of both atoms' shortest: Ni–F 3.3 per nm² at 1.99–2.07 Å", "structure": {"cell_A": [[5.176, 0.0, 0.0], [0.0, 11.777, 0.0], [0.0, 0.0, 44.8]], "symbols": "F F F Ca Sn F F F F F F Ca Sn F F F F F F Ca Sn F F F F F F Ca Sn F F F F F F Ca Sn F F F F F F Ca Sn F F F F F F Ca Sn F F F F F F Ca Sn F F F F F F Ca Sn F F F F F F Ca Sn F F F Sn Sn Ni Ni Sn Sn Ni Sn Sn Ni Ni Sn Sn Ni Sn Sn Ni Ni Sn Sn Ni Sn Sn Ni Ni Sn Sn Ni Sn Sn Ni Ni Sn Sn Ni Sn Sn Ni Ni Sn Sn Ni", "substrate_atoms": 80, "positions_from_the_learned_potential_A": [[3.51, 11.74, 6.72], [1.76, 3.86, 7.84], [1.03, 0.7, 7.91], [0.06, 2.58, 8.53], [2.65, 5.56, 8.41], [4.18, 4.45, 9.03], [3.44, 1.38, 9.07], [1.89, 5.27, 10.22], [0.81, 2.3, 10.58], [4.38, 0.3, 11.76], [3.59, 3.02, 11.77], [2.59, 4.95, 12.36], [0.0, 2.01, 12.36], [1.6, 1.0, 12.95], [0.8, 3.71, 12.95], [4.38, 1.7, 14.14], [3.38, 4.59, 14.43], [1.79, 2.58, 15.62], [0.99, 5.29, 15.63], [0.0, 1.34, 16.22], [2.59, 4.28, 16.22], [4.18, 3.27, 16.81], [3.39, 0.1, 16.81], [1.79, 3.98, 18.0], [0.79, 0.97, 18.3], [4.38, 4.85, 19.49], [3.58, 1.68, 19.49], [2.59, 3.61, 20.08], [0.0, 0.67, 20.08], [1.51, 5.48, 20.81], [0.82, 2.34, 20.77], [4.3, 0.4, 21.86], [3.39, 3.49, 22.42], [1.89, 1.18, 23.3], [1.08, 3.85, 23.95], [0.12, 11.65, 23.72], [2.72, 2.77, 24.12], [4.39, 1.77, 24.5], [3.5, 4.44, 25.01], [2.08, 2.01, 25.83], [3.51, 5.85, 6.72], [1.76, 9.75, 7.84], [1.03, 6.58, 7.91], [0.06, 8.47, 8.53], [2.65, 11.45, 8.41], [4.18, 10.34, 9.03], [3.44, 7.27, 9.07], [1.89, 11.16, 10.22], [0.81, 8.19, 10.58], [4.38, 6.19, 11.76], [3.59, 8.91, 11.77], [2.59, 10.84, 12.36], [0.0, 7.9, 12.36], [1.6, 6.89, 12.95], [0.8, 9.6, 12.95], [4.38, 7.59, 14.14], [3.38, 10.48, 14.43], [1.79, 8.46, 15.62], [0.99, 11.18, 15.63], [0.0, 7.23, 16.22], [2.59, 10.17, 16.22], [4.18, 9.16, 16.81], [3.39, 5.99, 16.81], [1.79, 9.87, 18.0], [0.79, 6.86, 18.3], [4.38, 10.74, 19.49], [3.58, 7.57, 19.49], [2.59, 9.5, 20.08], [0.0, 6.56, 20.08], [1.5, 11.38, 20.83], [0.85, 8.2, 20.79], [4.32, 6.25, 21.87], [3.45, 8.96, 22.13], [1.85, 6.92, 23.58], [1.08, 9.67, 23.39], [5.11, 5.73, 23.82], [2.7, 8.69, 23.91], [4.31, 7.7, 24.51], [3.53, 10.43, 24.42], [2.01, 8.62, 25.75], [3.76, 6.9, 38.08], [1.53, 8.86, 37.13], [4.19, 8.86, 36.31], [2.67, 6.9, 35.59], [0.13, 6.9, 35.1], [2.96, 8.86, 33.94], [1.58, 6.9, 33.04], [0.18, 4.95, 32.18], [3.05, 6.91, 31.0], [0.51, 6.89, 30.45], [4.18, 4.95, 29.77], [1.55, 8.89, 29.12], [4.55, 6.88, 27.98], [3.19, 8.85, 27.32], [3.76, 2.97, 38.08], [1.53, 4.94, 37.13], [4.19, 4.94, 36.31], [2.67, 2.97, 35.59], [0.13, 2.97, 35.1], [2.96, 4.94, 33.94], [1.58, 2.98, 33.04], [0.17, 1.02, 32.19], [3.06, 2.99, 31.01], [0.52, 2.98, 30.5], [4.15, 1.01, 29.77], [1.64, 4.96, 29.01], [4.69, 2.97, 28.07], [3.36, 4.85, 27.21], [3.76, 10.82, 38.08], [1.53, 1.01, 37.13], [4.19, 1.01, 36.31], [2.67, 10.82, 35.59], [0.13, 10.83, 35.1], [2.96, 1.01, 33.94], [1.58, 10.83, 33.04], [0.17, 8.85, 32.18], [3.06, 10.81, 31.03], [0.48, 10.82, 30.5], [4.15, 8.87, 29.7], [1.59, 0.96, 29.14], [4.47, 10.89, 27.95], [3.2, 1.16, 27.3]], "relaxed_positions_A": [[3.51, 11.74, 6.72], [1.76, 3.86, 7.84], [1.03, 0.7, 7.91], [0.06, 2.58, 8.53], [2.65, 5.56, 8.41], [4.18, 4.45, 9.03], [3.44, 1.38, 9.07], [1.89, 5.27, 10.22], [0.81, 2.3, 10.58], [4.38, 0.3, 11.76], [3.59, 3.02, 11.77], [2.59, 4.95, 12.36], [0.0, 2.01, 12.36], [1.6, 1.0, 12.95], [0.8, 3.71, 12.95], [4.38, 1.7, 14.14], [3.38, 4.59, 14.43], [1.79, 2.58, 15.62], [0.99, 5.29, 15.63], [0.0, 1.34, 16.22], [2.59, 4.28, 16.22], [4.18, 3.27, 16.81], [3.39, 0.1, 16.81], [1.79, 3.98, 18.0], [0.79, 0.97, 18.3], [4.38, 4.85, 19.49], [3.58, 1.68, 19.49], [2.59, 3.61, 20.08], [0.0, 0.67, 20.08], [1.61, 5.55, 20.63], [0.78, 2.4, 20.65], [4.48, 0.33, 21.9], [3.27, 3.49, 22.27], [1.81, 1.25, 23.11], [0.99, 3.93, 23.8], [0.17, 11.74, 24.0], [2.62, 2.82, 24.02], [4.35, 1.91, 24.31], [3.38, 4.49, 24.91], [2.01, 1.85, 25.65], [3.51, 5.85, 6.72], [1.76, 9.75, 7.84], [1.03, 6.58, 7.91], [0.06, 8.47, 8.53], [2.65, 11.45, 8.41], [4.18, 10.34, 9.03], [3.44, 7.27, 9.07], [1.89, 11.16, 10.22], [0.81, 8.19, 10.58], [4.38, 6.19, 11.76], [3.59, 8.91, 11.77], [2.59, 10.84, 12.36], [0.0, 7.9, 12.36], [1.6, 6.89, 12.95], [0.8, 9.6, 12.95], [4.38, 7.59, 14.14], [3.38, 10.48, 14.43], [1.79, 8.46, 15.62], [0.99, 11.18, 15.63], [0.0, 7.23, 16.22], [2.59, 10.17, 16.22], [4.18, 9.16, 16.81], [3.39, 5.99, 16.81], [1.79, 9.87, 18.0], [0.79, 6.86, 18.3], [4.38, 10.74, 19.49], [3.58, 7.57, 19.49], [2.59, 9.5, 20.08], [0.0, 6.56, 20.08], [1.62, 11.45, 20.61], [0.81, 8.25, 20.68], [4.5, 6.21, 21.92], [3.38, 8.92, 22.05], [1.81, 7.02, 23.57], [1.03, 9.8, 23.26], [5.09, 5.85, 24.08], [2.63, 8.81, 23.85], [4.28, 7.89, 24.42], [3.43, 10.59, 24.24], [1.96, 8.78, 25.69], [3.7, 6.9, 37.95], [1.47, 8.87, 37.0], [4.13, 8.87, 36.19], [2.61, 6.9, 35.46], [0.07, 6.9, 34.98], [2.9, 8.87, 33.81], [1.52, 6.91, 32.92], [0.12, 4.94, 32.04], [3.02, 6.89, 30.89], [0.48, 6.89, 30.31], [4.15, 4.95, 29.61], [1.56, 8.89, 29.05], [4.64, 6.92, 27.82], [3.19, 8.88, 27.25], [3.7, 2.97, 37.95], [1.47, 4.94, 37.0], [4.13, 4.94, 36.19], [2.61, 2.98, 35.46], [0.07, 2.98, 34.98], [2.9, 4.94, 33.81], [1.52, 2.98, 32.92], [0.1, 1.03, 32.06], [3.02, 3.0, 30.88], [0.5, 2.99, 30.33], [4.13, 1.02, 29.62], [1.63, 4.96, 28.84], [4.7, 2.96, 27.88], [3.39, 4.91, 27.1], [3.7, 10.83, 37.95], [1.47, 1.01, 37.0], [4.13, 1.02, 36.19], [2.61, 10.83, 35.46], [0.07, 10.83, 34.98], [2.9, 1.02, 33.81], [1.52, 10.83, 32.92], [0.1, 8.86, 32.05], [3.03, 10.83, 30.93], [0.45, 10.84, 30.35], [4.13, 8.88, 29.58], [1.58, 0.97, 29.02], [4.59, 10.89, 27.79], [3.18, 1.11, 27.19]], "largest_force_eV_per_A": 0.042}, "notes_on_the_results": {"warnings": ["CaSnF₆'s bare levels, and so the dipole, are those of its partly filled plane, and may be far from a real surface's. So may the line-up, where the crystals hardly bond.", "Alone, the slab of Ni₃Sn₄ has rearranged, moving an atom of Ni by 2.5 Å. Its bare levels are that slab's, and the work is measured against it.", "The joined cell is the search's own, and wasn't started again from the lower bare film, so it may not be the lowest. A lower one would have a higher work, and could have another line-up and dipole.", "The comparison with measurements had each search's own bare slabs and joined cell, so it doesn't test a work that is found this way."], "why_null": "Values of electron_barrier_eV, hole_barrier_eV, work_of_separation_J_per_m2 and interface_dipole_eV that aren't known to be sound are left out."}, "run_times": ["structure search with the learned potential PET-MAD and D3 (122 atoms): 369 s on 16 vCPUs (AMD EPYC).", "r²SCAN+rVV10 potentials and edges of a bulk crystal in our DFT code (8 atoms): 6 s on 16 vCPUs (AMD EPYC).", "HSE06 band edges of a bulk crystal in our DFT code (8 atoms): 7 s on 16 vCPUs (AMD EPYC).", "r²SCAN+rVV10 relaxation of a slab in our DFT code, 7 runs (42 to 122 atoms): 48 to 467 s each on 16 vCPUs (AMD EPYC, Intel Xeon).", "r²SCAN+rVV10 single point of a slab in our DFT code, 7 runs (42 to 122 atoms): 42 to 471 s each on 16 vCPUs (AMD EPYC, Intel Xeon).", "r²SCAN+rVV10 relaxation of the film that starts from the table's slab in our DFT code (42 atoms): 400 s on 16 vCPUs (Intel Xeon).", "r²SCAN+rVV10 single point of the film that starts from the table's slab in our DFT code (42 atoms): 78 s on 16 vCPUs (Intel Xeon).", "HSE06 band edges of CaSnF₆, at listed points and over the zone, in our DFT code (8 atoms): 11 s on 16 vCPUs (AMD EPYC)."]}